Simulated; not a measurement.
{"formula": "Sc2Pd3Si5", "space_group": "Ibam", "property": "Bader charges", "method": {"name": "r²SCAN, with Bader's analysis of the density", "program": "our DFT code", "known_error": "In our tests on over 100 crystals, our DFT code's and VASP's mean charges of an element differed by 0.01 e in the median, and by about 0.3 e at most, in perchlorates, where our DFT code's match a calculation with all the electrons."}, "notes": ["Sites are numbered by element in the order of the structure's list, and are given only where an element's atoms differ by 0.05 e or more.", "A Bader charge is not an oxidation state: in a salt it's usually smaller, and in an alloy it also counts how the atoms share the space.", "Our own script averages the atoms' charges, and gives any maximum of the density on a bond between two like atoms of a non-metal or metalloid to those atoms.", "Electrons between the atoms, as in an electride, count as an atom's unless the density has a maximum there."], "structure": {"cell": {"a": 9.958, "b": 11.123, "c": 5.789}, "sites": [["Sc", "8j", 0.2289, 0.3718, 0], ["Pd", "4a", 0, 0, 0.25], ["Pd", "8j", 0.117, 0.6379, 0], ["Si", "4b", 0.5, 0, 0.25], ["Si", "8g", 0, 0.2273, 0.25], ["Si", "8j", 0.1531, 0.1145, 0]], "relaxed_in": "r²SCAN", "starting_structure": "a guess, made by putting other elements into a known structure and scaling its cell"}, "values": {"mean_charges_e": {"Sc": 1.62, "Pd": -1.34, "Si": 0.16}, "charges_of_unlike_sites_e": {"Pd1": -0.86, "Pd2": -1.59, "Si1": 0.35, "Si2": 0.25, "Si3": -0.03}, "mean_basin_volumes_Å3": {"Sc": 11.9, "Pd": 20.4, "Si": 15.1}}, "ground_state": {"method": "r²SCAN", "program": "our DFT code", "energy_above_hull_meV_per_atom": 72, "magnetic_order": "none"}, "run_times": {"this_property": ["Our DFT code, r²SCAN single point with Bader charges (20 atoms, 288 k-points): 28 s on 16 vCPUs (Intel Xeon)."]}}